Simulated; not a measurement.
{"formula": "Hf5Sn3O", "space_group": "P6_3/mcm", "property": "orbital make-up of the electronic states", "method": {"name": "r²SCAN, with Löwdin's projections of the states", "program": "our DFT code", "known_error": "In our tests on 61 crystals, our DFT code and VASP agreed within 0.05 eV on a centre and 1 point on a share nine times in ten, but another choice of orbitals often changes a share by 10 to 60% of itself, and typically moves a centre by 0.1 eV, or by 0.3 for an early metal's d and 0.7 for a metal's p."}, "notes": ["Our DFT code projects the states on free atoms' orbitals, made orthogonal by Löwdin's method, and our own script averages over energy, so counts and shares are approximate.", "A shell's centre is the mean energy of the middle 80% of its filled states, over all its element's atoms, and its marks are the means around their 10% and 90% points. Its count includes its share of the bonds, so a formally empty shell has one too.", "What a shell has below the lowest energy that is counted, as in the 2s bands of N, O and F, is left out, so its count can be short.", "Energies are from the Fermi level, and states are counted down to −12 eV, or −17 for Sn 5s. A shell may have gaps between its marks, so its centre is a mean and needn't be a level. Weight in a distant band can pull a mark far out, and the centre too.", "Densities of states are of both spins, and are converged to about 5%, except beside narrow peaks and in dips. Those at the Fermi level are averaged over about 0.1 eV, so beside a steep edge they take in its tail.", "The rest of the states lies in shells that aren't named, such as most elements' outer s, or in no orbital, as between the atoms. Most metals' empty p shells aren't projected on, so their neighbours' counts and shares take in part of that weight.", "These states are calculated without spin–orbit coupling, which would split Hf 5d and Sn 5p."], "values": {"filled_shells": {"Hf 5d": {"electrons_per_atom": 3.1, "centre_eV": -2.55, "lower_mark_eV": -7.1, "upper_mark_eV": -0.5}, "Sn 5s": {"electrons_per_atom": 1.2, "centre_eV": -8.59, "lower_mark_eV": -10.2, "upper_mark_eV": -5.2}, "Sn 5p": {"electrons_per_atom": 3.0, "centre_eV": -3.42, "lower_mark_eV": -6.2, "upper_mark_eV": -1.7}, "O 2p": {"electrons_per_atom": 4.9, "centre_eV": -6.72, "lower_mark_eV": -7.8, "upper_mark_eV": -4.6}}, "states_at_the_fermi_level_per_eV_per_atom": 0.47, "mean_states_per_eV_per_atom_in_ranges_from_the_fermi_level": {"−1.5 to 0 eV": 0.46, "−0.3 to 0 eV": 0.32, "0 to 0.3 eV": 0.49, "0 to 1.5 eV": 0.51}, "shares_at_the_fermi_level_percent": {"Hf 5d": 85, "Sn 5p": 7, "O 2p": 2, "the rest": 5}, "states_at_the_fermi_level_per_eV_per_atom_of_its_element": {"Hf 5d": 0.73, "Sn 5s": 0.007, "Sn 5p": 0.094, "O 2p": 0.1}}, "structure": {"cell": {"a": 8.35, "c": 5.673}, "sites": [["Hf", "4d", "1/3", "2/3", 0], ["Hf", "6g", 0.234, 0, 0.25], ["Sn", "6g", 0.5995, 0, 0.25], ["O", "2b", 0, 0, 0]], "relaxed_in": "r²SCAN", "starting_structure": "a guess, made by putting other elements into a known structure and scaling its cell"}, "ground_state": {"method": "r²SCAN", "program": "our DFT code", "energy_above_hull_meV_per_atom": 65, "magnetic_order": "none"}, "notes_on_the_results": {"notes": ["Within 1.5 eV of the Fermi level the density of states, per eV and atom and averaged over about 0.1 eV, is highest (0.82) at the upper end of that range. Within 1.5 eV of the Fermi level it is lowest (0.28) at −0.20 eV."]}, "run_times": {"this_property": ["Our DFT code, r²SCAN single point with density of states (18 atoms, 150 k-points, 972-point k-mesh for the density of states): 41 s on 16 vCPUs (AMD EPYC)."]}}